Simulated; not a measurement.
{"property": "local vibrational modes of a defect", "host": "wurtzite GaN", "formula": "GaN", "defect": "F on a site of N paired with Li on a site of Ga", "symbol": "F_N–Li_Ga", "charge": "0", "space_group_of_the_host": "P6_3mc", "series": ["Local modes of Li on a site of Ga paired with another defect, in wurtzite GaN", "Local modes of F_N–Li_Ga in wurtzite GaN, by charge", "Local modes of F_N–Li_Ga(0) across hosts"], "method": "Every value is calculated by DFT, and not measured, in the plane-wave PAW program VASP 6.6.1, and is in the meta-GGA r²SCAN unless it's under another method's name. The cell has 156 sites, on the lattice of r²SCAN in our DFT code, with one mean-value k-point, a cutoff of 500 eV and the PAW files F_GW_new, Ga_d_GW, Li_sv_GW and N_GW_new. Each run began with a rough one in PBEsol. The form and spin that it starts from were the lowest at this charge in HSE06, in a search of many sites, shapes and spins in our DFT code, on an earlier build, in which this charge is stable for some Fermi levels. That leaves out states whose carrier spreads into the host's bands. Such a search misses a lower form in about 4% of cases. r²SCAN relaxed that start, and moved each light atom (Li#1 and F#2) by ±0.02 Å along three axes. The other force constants began as the perfect supercell's in r²SCAN, with guessed springs for new bonds. Those that a local mode needs were then calculated, by further moves along it, until at least 95% of it lay along calculated moves. That analysis is by our own code. To compare methods, r²SCAN, the screened hybrid HSE06 and the GGAs PBEsol and RPBE were each set to relax the defect in a cell of 72 sites with one k-point, and to move it there along the highest of those modes, up to three (only the highest of a degenerate set), allowing for a small change in their shape. All keep that one lattice. Each method's own would change its values. There is no dispersion term, spin–orbit coupling, temperature or zero-point expansion of the lattice.", "lab_check": "For modes of heavier atoms, r²SCAN passed a check against 45 measured lines in semiconductors, with none in an oxide. It found no mode for one. Its harmonic values of the rest were 2.0% off on average and 9% at worst, and its changes between defects in one host were 8% off, with the right sign in 269 of the 270 that were over 3%. HSE06 was about 2% off, and PBEsol and RPBE 3 to 4% too low. Over both H and heavier atoms, 45 isotope shifts were 4.6% off. Most of the measured lines were read in abstracts, reviews and tables, and no mode in a gap of the host's bands was among them.", "known_error": "Most defects' modes in such crystals differ by under 3% between this cell and a smaller one. But among those for which the smaller was given up, as here, they differed by up to 15%, and no cell larger than this one was tried. Harder PAW files at 950 eV changed 115 defects' modes by 0.5% on average and 7% at most. Moving every atom changed three defects' by at most 0.2%. A mode near a band's edge can count as local in one cell and not in another, and one can be missed if it's weakly localised, above all in a gap, or if it lies mostly on a displaced neighbour. Under 1,000 cm⁻¹ HSE06's values, which come from its forces, are now and then rough. ", "definitions": "A local mode here lies outside the perfect crystal's phonon bands (over 1% above their top, or in a gap and 2.5% clear of them), and has at least 30% of its kinetic energy on the light atoms and their neighbours. The defect's other atoms may have modes of their own, which are given apart, and only where they were calculated and lie over 2% above the bands. The point group is that of the atoms within about 3 Å of the defect, to 0.05 Å. Modes that it makes degenerate are given as one, at their mean, since the cell's shape and its k-points can split them, and can lower the point group too. Wavenumbers are harmonic unless they're called anharmonic, and are for each element's commonest isotope. Whether a mode shows in infrared absorption or Raman scattering isn't calculated. A light atom's force constants and own wavenumbers are with every other atom held, along its three principal axes, and aren't lines of a spectrum. Its quartiles are those of the wavenumbers among which its kinetic energy along that axis is shared once all atoms move. Inside the host's bands these are rough, since they rest mostly on the perfect crystal's force constants, and are no sharp lines. A small v is a vacancy.", "notes": ["A smaller cell, of 72 sites, was tried first and given up. A light atom's bond came out 1.5% off the search's."], "structure_in_r²SCAN": {"shape": "One Li lies on a 4-fold site of Ga, with 3 N at 1.96 to 1.97 Å and 1 F at 2.23 Å. One F lies on a 4-fold site of N, with 3 Ga at 2.11 to 2.16 Å and 1 Li at 2.23 Å. Those two atoms are 2.23 Å apart.", "point_group": "Cs", "atoms_Å": {"Li#1": "0.000 0.000 0.000", "F#2": "-0.002 2.106 -0.721", "N#3": "1.646 -0.808 -0.697", "N#4": "-1.649 -0.806 -0.698", "N#5": "-0.004 0.143 1.965", "Ga#6": "-1.773 2.981 0.031", "Ga#7": "1.768 2.982 0.034", "Ga#8": "-0.001 1.952 -2.878", "Ga#9": "-0.003 1.924 2.552"}, "largest_force_left_eV/Å": 0.008}, "electrons_in_r²SCAN": {"net_spin_μB": 0, "least_gap_within_one_spin_at_the_k_point_eV": 2.9, "energies_of_other_net_spins_above_it_unrelaxed_with_72_sites_and_one_k_point_eV": {"2 μB": 3.21}}, "top_of_the_host's_phonon_bands_in_r²SCAN": "742 cm⁻¹, from the force constants of a perfect cell of 156 sites. Those lack the long-range field of the longest longitudinal optical waves, which may lie higher, or in a gap. Without that field a gap among the optical bands can also close, and a mode in it then isn't listed.", "local_modes": [{"r²SCAN_wavenumber_cm⁻¹": 759, "degeneracy": 1, "lies": "2% above the host's phonon bands, but so near them that the longest longitudinal optical waves, which the cell lacks, may reach it", "motion": "It's mostly a motion of other atoms, with under a tenth of its kinetic energy on Li#1 and F#2.", "shares_of_its_kinetic_energy": {"N#3": 0.3, "N#4": 0.28, "N#5": 0.03}, "moves_for_a_longest_of_1": {"Li#1": "0.00 -0.11 -0.19", "N#3": "0.57 0.47 0.68", "N#4": "-0.55 0.46 0.64", "N#5": "0.04 0.28 0.04", "Ga#8": "0.00 -0.07 -0.01"}, "changes_of_bonds_with_those_moves": {"Li#1–N#5": 0.26}, "by_method_with_72_sites_and_one_k_point_cm⁻¹": {"r²SCAN": 768, "HSE06": 771, "PBEsol": 742, "RPBE": 749}, "methods'_range_as_%_of_their_mean": 3.9}, {"r²SCAN_wavenumber_cm⁻¹": 753, "degeneracy": 1, "lies": "1% above the host's phonon bands, but so near them that the longest longitudinal optical waves, which the cell lacks, may reach it", "motion": "It's mostly a motion of other atoms, with under a tenth of its kinetic energy on Li#1 and F#2.", "shares_of_its_kinetic_energy": {"N#5": 0.4, "N#3": 0.09, "N#4": 0.09, "Ga#9": 0.03}, "moves_for_a_longest_of_1": {"Li#1": "-0.01 -0.10 0.02", "N#3": "0.00 0.25 -0.41", "N#4": "0.02 0.23 -0.42", "N#5": "0.00 1.00 0.09", "Ga#9": "0.00 -0.11 -0.03"}, "changes_of_bonds_with_those_moves": {"Li#1–N#5": 0.15}, "isotopes_in_r²SCAN": [{"change": "¹⁵N in place of ¹⁴N at N#5", "no_value": "It then mixes with other modes, or no longer counts as local."}], "by_method_with_72_sites_and_one_k_point_cm⁻¹": {"r²SCAN": 762, "HSE06": 764, "PBEsol": 736, "RPBE": 743}, "methods'_range_as_%_of_their_mean": 3.8}, {"r²SCAN_wavenumber_cm⁻¹": 514, "degeneracy": 1, "lies": "in the gap between the host's phonon bands, from 342 to 538 cm⁻¹", "motion": "It's mostly a motion of other atoms, with under a tenth of its kinetic energy on Li#1 and F#2.", "shares_of_its_kinetic_energy": {"N#5": 0.27, "N#3": 0.2, "N#4": 0.19, "Li#1": 0.03}, "moves_for_a_longest_of_1": {"Li#1": "0.00 0.43 -0.21", "F#2": "0.00 0.08 -0.03", "N#3": "0.67 -0.50 -0.23", "N#4": "-0.66 -0.48 -0.22", "N#5": "0.01 -0.10 0.99", "Ga#9": "0.00 -0.06 -0.06"}, "changes_of_bonds_with_those_moves": {"Li#1–N#3": 0.96, "Li#1–N#4": 0.93, "Li#1–N#5": 1.17, "Li#1–F#2": -0.39}, "isotopes_in_r²SCAN": [{"change": "⁶Li in place of ⁷Li at Li#1", "wavenumber_cm⁻¹": 515, "shift_cm⁻¹": 1.5}], "by_method_with_72_sites_and_one_k_point_cm⁻¹": {"r²SCAN": 505, "HSE06": 499, "PBEsol": 486, "RPBE": 505}, "methods'_range_as_%_of_their_mean": 3.8}, {"r²SCAN_wavenumber_cm⁻¹": 424, "degeneracy": 1, "lies": "in the gap between the host's phonon bands, from 342 to 538 cm⁻¹", "shares_of_its_kinetic_energy": {"Li#1": 0.27, "N#3": 0.2, "N#4": 0.19}, "moves_for_a_longest_of_1": {"Li#1": "1.00 0.03 -0.04", "F#2": "-0.06 0.00 0.00", "N#3": "0.50 -0.30 -0.18", "N#4": "0.49 0.29 0.18"}, "changes_of_bonds_with_those_moves": {"Li#1–N#3": -0.24, "Li#1–N#4": 0.24}, "direction_of_Li#1's_move": "88° from the c axis", "isotopes_in_r²SCAN": [{"change": "⁶Li in place of ⁷Li at Li#1", "wavenumber_cm⁻¹": 432, "shift_cm⁻¹": 7.7}]}, {"r²SCAN_wavenumber_cm⁻¹": 417, "degeneracy": 1, "lies": "in the gap between the host's phonon bands, from 342 to 538 cm⁻¹", "shares_of_its_kinetic_energy": {"Li#1": 0.29, "N#5": 0.21, "N#4": 0.08, "N#3": 0.06, "Ga#9": 0.06}, "moves_for_a_longest_of_1": {"Li#1": "-0.01 -0.43 -0.90", "F#2": "0.00 0.00 0.05", "N#3": "0.25 -0.18 -0.13", "N#4": "-0.28 -0.19 -0.14", "N#5": "0.00 0.03 -0.61", "Ga#9": "0.00 0.12 0.09"}, "changes_of_bonds_with_those_moves": {"Li#1–N#3": -0.16, "Li#1–N#4": -0.15, "Li#1–N#5": 0.32}, "direction_of_Li#1's_move": "25° from the c axis", "isotopes_in_r²SCAN": [{"change": "⁶Li in place of ⁷Li at Li#1", "wavenumber_cm⁻¹": 425, "shift_cm⁻¹": 8.2}, {"change": "¹⁵N in place of ¹⁴N at N#5", "wavenumber_cm⁻¹": 413, "shift_cm⁻¹": -3.3}]}, {"r²SCAN_wavenumber_cm⁻¹": 364, "degeneracy": 1, "lies": "in the gap between the host's phonon bands, from 342 to 538 cm⁻¹", "shares_of_its_kinetic_energy": {"Li#1": 0.69, "F#2": 0.03}, "moves_for_a_longest_of_1": {"Li#1": "0.02 -0.93 0.38", "F#2": "-0.01 -0.12 0.02"}, "changes_of_bonds_with_those_moves": {"Li#1–N#3": -0.24, "Li#1–N#4": -0.22, "Li#1–N#5": -0.27, "Li#1–F#2": 0.88}, "direction_of_Li#1's_move": "68° from the c axis", "isotopes_in_r²SCAN": [{"change": "⁶Li in place of ⁷Li at Li#1", "wavenumber_cm⁻¹": 385, "shift_cm⁻¹": 20.9}]}], "light_atoms_in_r²SCAN": [{"atom": "Li#1", "neighbours_Å": {"N#3": 1.962, "N#4": 1.963, "N#5": 1.97, "F#2": 2.226}, "principal_axes": [{"axis": "-0.99 -0.05 -0.09", "force_constant_eV/Å²": 7.28, "own_wavenumber_cm⁻¹": 531, "quartiles_cm⁻¹": [420, 570, 580]}, {"axis": "-0.10 0.37 0.93", "force_constant_eV/Å²": 6.81, "own_wavenumber_cm⁻¹": 514, "quartiles_cm⁻¹": [420, 560, 570]}, {"axis": "-0.01 0.93 -0.37", "force_constant_eV/Å²": 3.15, "own_wavenumber_cm⁻¹": 350, "quartiles_cm⁻¹": [320, 360, 360]}]}, {"atom": "F#2", "neighbours_Å": {"Ga#6": 2.114, "Ga#7": 2.114, "Ga#8": 2.163, "Li#1": 2.226}, "principal_axes": [{"axis": "-0.99 -0.08 -0.07", "force_constant_eV/Å²": 5.26, "own_wavenumber_cm⁻¹": 274, "quartiles_cm⁻¹": [260, 270, 270]}, {"axis": "-0.10 0.48 0.87", "force_constant_eV/Å²": 4.74, "own_wavenumber_cm⁻¹": 260, "quartiles_cm⁻¹": [240, 250, 260]}, {"axis": "0.03 -0.87 0.49", "force_constant_eV/Å²": 3.69, "own_wavenumber_cm⁻¹": 230, "quartiles_cm⁻¹": [210, 230, 240]}]}], "bonds_by_method_with_72_sites_and_one_k_point_Å": {"mean from Li#1 to N#3, N#4 and N#5": {"r²SCAN": 1.97, "HSE06": 1.977, "PBEsol": 1.973, "RPBE": 1.953}, "mean from F#2 to Ga#6, Ga#7 and Ga#8": {"r²SCAN": 2.134, "HSE06": 2.142, "PBEsol": 2.141, "RPBE": 2.153}}, "host_crystal": {"primitive_cell_Å": ["3.1839 0.0000 0.0000", "-1.5920 2.7574 0.0000", "0.0000 0.0000 5.1846"], "supercell_matrices": {"156 sites": [[3, -1, 1], [-2, -3, 2], [1, -2, -2]], "72 sites": [[-2, 1, 1], [2, -1, 1], [3, 3, 1]]}}, "run_times": ["r²SCAN relaxation, force constants and local modes, in VASP, in the small cell (72 atoms): 5,025 s on 16 vCPUs (AMD EPYC).", "r²SCAN relaxation, force constants and local modes, in VASP, in the main cell (156 atoms): 15,047 s on 32 vCPUs (AMD EPYC).", "r²SCAN relaxation and displacements, in VASP, in the small cell (72 atoms): 1,527 s on 16 vCPUs (AMD EPYC).", "HSE06 relaxation and displacements, in VASP, in the small cell (72 atoms): 2,890 s on 32 vCPUs (AMD EPYC).", "PBEsol relaxation and displacements, in VASP, in the small cell (72 atoms): 549 s on 16 vCPUs (AMD EPYC).", "RPBE relaxation and displacements, in VASP, in the small cell (72 atoms): 604 s on 16 vCPUs (Intel Xeon).", "r²SCAN single point at another spin, in VASP, in the small cell (72 atoms): 214 s on 16 vCPUs (Intel Xeon)."]}